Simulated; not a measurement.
{"formula": "YPd2", "space_group": "P6/mmm", "property": "plasma frequency and Fermi velocity", "method": {"name": "r²SCAN", "program": "The DFT code and BoltzTraP2 26.3.1", "known_error": "In our tests on 28 metals, its plasma frequencies missed the measured ones by 13% in the median and were mostly too high, most of all in the magnets Fe and FeSn, at 1.7 and 2.6 times the measured."}, "notes": ["BoltzTraP2 interpolated the bands from 672 irreducible k-points. The sums over the Fermi surface are at 300 K, without spin–orbit coupling. The plasma frequency is Drude's, unscreened. All electrons are taken to have one mean free path λ, which isn't calculated. Correlations that make electrons heavier are left out."], "caution": "The crystal's structure or ground state is in some doubt; see the notes after the results.", "values": {"plasma_frequency_eV": 4.88, "rms_fermi_velocity_1e5_m_per_s": 6.16, "resistivity_times_mean_free_path_1e-16_ohm_m2": 13.4, "lowest_plasma_frequency_eV": 4.14, "highest_plasma_frequency_eV": 5.21, "resistivity_times_mean_free_path_along_best_axis_1e-16_ohm_m2": 10.9, "resistivity_times_mean_free_path_along_worst_axis_1e-16_ohm_m2": 24.1}, "structure": {"cell": {"a": 4.457, "c": 3.509}, "sites": [["Y", "1a", 0, 0, 0], ["Pd", "2d", "1/3", "2/3", 0.5]], "relaxed_in": "r²SCAN", "starting_structure": "a guess, made by putting other elements into a known structure and scaling its cell"}, "ground_state": {"method": "r²SCAN", "program": "dft", "energy_above_hull_meV_per_atom": 170, "magnetic_order": "none"}, "notes_on_the_results": {"notes": ["The plasma frequency is 5.21 eV in the ab plane and 4.14 along c, with a root mean square of 4.88. On their own k-mesh, these sums have 0.48 states per eV and atom at the Fermi level.", "The resistivity times λ is 10.9 × 10⁻¹⁶ Ω m² in the ab plane and 24.1 along c, with a harmonic mean of 13.4.", "The remaining notes are on the crystal's structure and ground state.", "The crystal's relaxation moved far from the starting structure.", "Another structure of this formula, one built by analogy with a form of YPt₂, in space group Fd-3m, lies 63 meV per atom below the crystal."]}, "run_times": {"this_property": ["r²SCAN single point with band energies, 5 runs (3 atoms, 891 k-points): from 7 s (bands at 112 k-points) to 13 s (bands at 672 k-points) on 4 vCPUs (AMD EPYC), summing to 49 s.", "BoltzTraP2, band interpolation and Boltzmann transport, 3 runs (3 atoms, 2 bands): from 5 s (112 irreducible k-points) to 8 s (672 irreducible k-points) on 4 vCPUs (AMD EPYC), summing to 18 s.", "Together these used 4.5 vCPU-minutes."]}}